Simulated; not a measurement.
{"formula": "Li2MnPoO6", "space_group": "Pnn2", "property": "magnetic ground state among collinear orders", "method": {"name": "r²SCAN", "program": "dft", "known_error": "On insulators without a U in our tests, it told rightly whether a magnet has a net moment or is an antiferromagnet in 124 of 135, missed measured ordered moments by 0.4 μB on average, and gave an order to 9 of 22 that really have none."}, "notes": ["The moments are spins alone, and a site's is that within a sphere whose radius is about 0.4 of its atom's shortest bond.", "The values with spin–orbit coupling rest on a further run, with no atom moved and the spins started along c. All the others leave it out.", "Nearly all the compounds of Po from which the hull is built are copies of like elements' compounds, so a missing competing phase is likelier than usual."], "caution": "Some of these results are doubtful; see the notes after them.", "structure": {"cell": {"a": 4.888, "b": 5.126, "c": 8.425}, "sites": [["Li", "2a", 0, 0, 0], ["Li", "2b", 0, 0.5, 0.3851], ["Mn", "2a", 0, 0, 0.5958], ["Po", "2b", 0, 0.5, 0.7858], ["O", "4c", 0.2044, 0.3092, 0.6015], ["O", "4c", 0.2081, 0.8424, 0.7619], ["O", "4c", 0.2347, 0.8358, 0.4437]], "relaxed_in": "r²SCAN", "starting_structure": "a guess, made by putting other elements into another crystal's structure, with its cell estimated from like compounds, by learned potentials and a fit to DFT's volumes"}, "values": {"magnetic_order": "antiferromagnetic", "kind_of_order_is_decided_in_this_method": true, "net_moment_μB_per_formula_unit": 0.0, "site_moments_μB": {"Mn": [2.44, -2.44]}, "with_spin_orbit": {"sizes_of_spin_moments_μB": {"Mn": 2.44}}, "without_it_on_the_same_k_points": {"sizes_of_spin_moments_μB": {"Mn": 2.44}}, "list_of_orders": [{"order": "the ground state's order (spins opposed in all of the Mn–Mn pairs at 4.89 Å, all at 5.13 Å and half at 5.50 Å)", "energy_meV_per_magnetic_atom": -11.1}, {"order": "spins opposed in none of the Mn–Mn pairs at 4.89 Å, all at 5.13 Å and half at 5.50 Å", "energy_meV_per_magnetic_atom": -10.7}, {"order": "parallel spins", "energy_meV_per_magnetic_atom": 0}, {"order": "spins opposed in all of the Mn–Mn pairs at 4.89 Å, none at 5.13 Å and half at 5.50 Å", "energy_meV_per_magnetic_atom": 0.7}]}, "ground_state": {"method": "r²SCAN", "program": "dft", "energy_above_hull_meV_per_atom": 97}, "notes_on_the_results": {"notes": ["By their coarse meshes of k-points, the list's energies can be several meV off.", "Spins are opposed in all of the Mn–Mn pairs at 4.89 Å and in all at 5.13 Å. The spins form (111) layers 1.6 Å apart, two up and two down.", "This is the lowest state found from nine collinear starts. The list's distances and energies, per Mn, are from rougher runs with fewer k-points, on the structure relaxed from parallel spins. With the full k-points, and relaxed only where that promised a gain, this state lies 10.8 meV per Mn below parallel spins. Relaxing this order promised next to no gain, so its structure is the one to which the parallel start relaxed. The list leaves out further states, from +0.9 up.", "Without a U, the gap in r²SCAN of a compound with moments on an open d shell can be several times too narrow."]}}